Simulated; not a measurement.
{"subject": "a clean grain boundary", "material": "IrAl (CsCl type)", "boundary": "Σ41 (540)[001] symmetric tilt boundary", "method": "Plane-wave PAW DFT in our DFT code, at 0 K, without vibrations or spin–orbit coupling. The cell is a periodic bicrystal of 144 atoms, with two equivalent boundaries about 17 Å apart. r²SCAN relaxed its atoms (to 0.01 eV/Å, from a shaken start in place of the program's test for saddles) and its third vector, with the other two held at r²SCAN's bulk lattice. The boundary's energy is the bicrystal's excess over the perfect crystal, on the same k-points in the plane. The work of separation is the energy to part one boundary into two faces in the same repeat, so it has no plastic work and no larger reconstruction. The faces are as the cut leaves them, and may keep part of the boundary. r²SCAN relaxed the faces on a coarser mesh, and their energy is on the bicrystal's. The values in PBEsol and RPBE are single points on r²SCAN's structures, scaled evenly to each method's own bulk volume. The bicrystal's mesh has 64 k-points, a Gaussian smearing of 0.15 eV is extrapolated to none, and the smooth cutoff's middle is 570 eV in r²SCAN, 450 eV in PBEsol and 450 eV in RPBE. The search for lower electronic states was on for these energies.", "search": "Potentials only proposed the structures. 5,811 trials, many with annealing, varied the grains' slide and the boundary's number of atoms, in one coincidence cell alone, at the crystal's own composition. Most ran on the learned potential NEP89, and the learned potential PET-MAD ranked the best. The first two searches, which were independent, ended on the same energy. r²SCAN relaxed 3 candidates, and this is the lowest that ended soundly, or the simplest within 0.003 J/m² plus 0.7% of it. The cut is the weakest that the potential found among 94 flat and wavy ones.", "lab_check": "Our energies of conducting compounds' boundaries have no lab check, as we found no usable measurement.", "our_tests": "These are of samples from all our crystals. Of 62 boundaries searched again, about three times as long and from other seeds, 4 fell by 3 to 5% in energy and no other by over 1%. In 30, grains 1.7 times as thick changed the energy by 1.3% on average (at most 6.5%), and the excess volume by 0.03 Å (10% of its mean). Relaxing 13 again, with no symmetry and the program's own tolerances and test for saddles, left 12 within 0.5%, while one grain of the other transformed. On six, VASP's r²SCAN was within 3% of our DFT code's in the work of separation, and in the energy within 4%, or 0.003 J/m² for a twin of 0.02.", "doubts": ["Its work of separation is an upper bound, as a larger repeat or a further search may find a weaker cut.", "Some of these results are doubtful; see the notes after them."], "geometry": {"relation": "The upper grain is the lower one turned by 180° about the boundary's normal.", "disorientation_deg": 12.7, "lower_grain's_directions": {"x": "[001]", "y": "[4-50]"}, "r²SCAN_lattice_constants_A": [2.994, 2.994, 2.994], "in_series": ["symmetric tilt about [001], at 77.3° (the tilt angle, which is 0° on (100))"]}, "boundary_energy_J_m2": {"r²SCAN": 1.273, "PBEsol": 1.229, "RPBE": 1.082}, "work_of_separation_J_m2": {"r²SCAN": 3.0, "PBEsol": 3.2, "RPBE": 2.45}, "agreement": "The methods agree on the sign of the boundary's energy, and span 15% of r²SCAN's value. The methods agree on the sign of the work of separation, and span 25% of r²SCAN's value.", "r²SCAN_plain_faces": {"about": "r²SCAN relaxed the perfect crystal's slab, 14 Å thick or more and in its smallest repeat, at the flat cut on this plane that the potential found weakest. Where the grains' planes differ, it's the mean of their two slabs. The work to those faces is the work of that cleaving less the boundary's energy.", "work_of_cleaving_the_perfect_crystal_J_m2": 4.3, "work_of_separation_to_those_faces_J_m2": 3.02}, "r²SCAN_form": {"about": "A bond joins unlike atoms within 3.24 Å, so any between like atoms go uncounted. An atom is disturbed if its nearest shells, of twelve or more atoms, lie, as a root mean square, over a tenth of the shortest bond from their places in either grain. A hole's radius is the distance from its middle to the nearest nucleus. Counts are for one boundary.", "excess_volume_A3_per_A2": 0.34, "repeat_in_coincidence_cells": 1, "repeat's_area_A2": 57.4, "the_boundary's_plane_is": "no mirror or glide plane", "disturbed_atoms_per_nm2": 24.4, "net_bonds_missing_per_nm2": 10.5, "bonds_cut_in_separation_per_nm2": 24.4, "shortest_distances_A": {"bicrystal": {"Al–Al": 2.51, "Al–Ir": 2.44, "Ir–Ir": 2.67}, "bulk": {"Al–Al": 2.99, "Al–Ir": 2.59, "Ir–Ir": 2.99}}, "roomiest_hole's_radius_A": {"bicrystal": 2.21, "bulk": 1.67}}, "r²SCAN_sites": {"about": "The 12 most disturbed of the boundary's unlike sites, and then the bulk's.", "columns": ["element", "height_over_the_boundary_A", "in_each_repeat", "bonds", "shortest_bond_A", "mean_bond_A", "voronoi_volume_A3"], "rows": [["Al", -1.13, 1, 6, 2.54, 2.66, 15.1], ["Al", 1.34, 1, 6, 2.5, 2.56, 14.1], ["Ir", 0.6, 1, 8, 2.61, 2.69, 15.8], ["Ir", -1.35, 1, 6, 2.55, 2.6, 15.7], ["Ir", 1.61, 1, 6, 2.5, 2.52, 14.4], ["Ir", 0.04, 1, 6, 2.44, 2.47, 13.1], ["Al", -0.04, 1, 8, 2.72, 2.78, 16.5], ["Al", -2.72, 1, 6, 2.54, 2.59, 15.5], ["Al", -1.86, 1, 8, 2.44, 2.57, 13.1], ["Al", 1.98, 1, 8, 2.45, 2.54, 12.7], ["Ir", -3.18, 1, 8, 2.54, 2.57, 13.4], ["Ir", -2.36, 1, 8, 2.54, 2.64, 14.4], ["Ir", "bulk", null, 8, 2.59, 2.59, 13.4], ["Al", "bulk", null, 8, 2.59, 2.59, 13.4]]}, "r²SCAN_other_forms": [{"repeat_in_coincidence_cells": 1, "boundary_energy_J_m2": 1.3, "excess_volume_A3_per_A2": 0.37}, {"repeat_in_coincidence_cells": 1, "boundary_energy_J_m2": 1.356, "excess_volume_A3_per_A2": 0.4}], "r²SCAN_structure": {"about": "The relaxed bicrystal, in Cartesian Å. One boundary lies at z = 17.18, and the other at about 0.", "cell": [[2.994, 0.0, 0.0], [0.0, 19.168, 0.0], [0.0, 0.0, 34.351]], "atoms": ["Ir 1.50 13.65 0.04", "Ir 1.50 7.48 0.60", "Al 0.00 9.52 1.34", "Ir 1.50 11.50 1.61", "Al 0.00 13.54 1.98", "Ir 1.50 15.69 2.09", "Al 0.00 17.77 2.10", "Ir 1.50 0.72 2.12", "Al 0.00 2.86 2.13", "Ir 1.50 4.92 2.26", "Al 0.00 7.04 2.69", "Ir 1.50 9.13 3.35", "Al 0.00 11.24 3.61", "Ir 1.50 13.39 4.00", "Al 0.00 15.50 4.14", "Ir 1.50 17.63 4.23", "Al 0.00 0.57 4.28", "Ir 1.50 2.65 4.37", "Al 0.00 4.75 4.48", "Ir 1.50 6.77 4.90", "Al 0.00 8.90 5.38", "Ir 1.50 11.06 5.73", "Al 0.00 13.16 6.03", "Ir 1.50 15.31 6.22", "Al 0.00 17.42 6.34", "Ir 1.50 0.35 6.44", "Al 0.00 2.45 6.53", "Ir 1.50 4.51 6.74", "Al 0.00 6.63 7.01", "Ir 1.50 8.74 7.46", "Al 0.00 10.84 7.79", "Ir 1.50 12.99 8.10", "Al 0.00 15.08 8.32", "Ir 1.50 17.19 8.45", "Al 0.00 0.12 8.57", "Ir 1.50 2.22 8.69", "Al 0.00 4.32 8.86", "Ir 1.50 6.40 9.15", "Al 0.00 8.54 9.54", "Ir 1.50 10.68 9.89", "Al 0.00 12.78 10.21", "Ir 1.50 14.87 10.43", "Al 0.00 16.96 10.60", "Ir 1.50 19.06 10.68", "Al 0.00 1.98 10.81", "Ir 1.50 4.08 10.98", "Al 0.00 6.21 11.23", "Ir 1.50 8.31 11.60", "Al 0.00 10.43 11.95", "Ir 1.50 12.58 12.30", "Al 0.00 14.65 12.64", "Ir 1.50 16.74 12.72", "Al 0.00 18.81 12.84", "Ir 1.50 1.73 12.91", "Al 0.00 3.87 13.07", "Ir 1.50 5.98 13.29", "Al 0.00 8.13 13.78", "Ir 1.50 10.27 14.00", "Al 0.00 12.34 14.46", "Ir 1.50 14.36 14.82", "Al 0.00 16.46 14.95", "Ir 1.50 18.58 14.99", "Al 0.00 1.53 15.04", "Ir 1.50 3.61 15.10", "Al 0.00 5.85 15.32", "Ir 1.50 7.93 15.83", "Al 0.00 10.10 16.05", "Ir 1.50 16.26 17.12", "Al 0.00 13.87 17.13", "Al 0.00 18.39 17.14", "Ir 1.50 1.38 17.16", "Al 0.00 3.51 17.17", "Ir 1.50 5.51 17.22", "Ir 1.50 11.69 17.78", "Al 0.00 9.65 18.52", "Ir 1.50 7.67 18.79", "Al 0.00 5.62 19.16", "Ir 1.50 3.48 19.27", "Al 0.00 1.40 19.27", "Ir 1.50 18.45 19.30", "Al 0.00 16.31 19.30", "Ir 1.50 14.25 19.44", "Al 0.00 12.13 19.87", "Ir 1.50 10.03 20.52", "Al 0.00 7.93 20.79", "Ir 1.50 5.78 21.17", "Al 0.00 3.66 21.31", "Ir 1.50 1.53 21.41", "Al 0.00 18.60 21.45", "Ir 1.50 16.52 21.55", "Al 0.00 14.42 21.66", "Ir 1.50 12.40 22.07", "Al 0.00 10.26 22.55", "Ir 1.50 8.10 22.91", "Al 0.00 6.00 23.20", "Ir 1.50 3.86 23.39", "Al 0.00 1.75 23.52", "Ir 1.50 18.82 23.62", "Al 0.00 16.72 23.71", "Ir 1.50 14.65 23.91", "Al 0.00 12.54 24.19", "Ir 1.50 10.43 24.64", "Al 0.00 8.32 24.97", "Ir 1.50 6.18 25.27", "Al 0.00 4.08 25.50", "Ir 1.50 1.98 25.63", "Al 0.00 19.04 25.74", "Ir 1.50 16.95 25.87", "Al 0.00 14.85 26.03", "Ir 1.50 12.76 26.33", "Al 0.00 10.63 26.71", "Ir 1.50 8.49 27.06", "Al 0.00 6.39 27.38", "Ir 1.50 4.29 27.61", "Al 0.00 2.21 27.77", "Ir 1.50 0.11 27.86", "Al 0.00 17.18 27.99", "Ir 1.50 15.08 28.16", "Al 0.00 12.96 28.41", "Ir 1.50 10.86 28.77", "Al 0.00 8.74 29.12", "Ir 1.50 6.59 29.47", "Al 0.00 4.52 29.82", "Ir 1.50 2.43 29.90", "Al 0.00 0.35 30.02", "Ir 1.50 17.43 30.09", "Al 0.00 15.30 30.25", "Ir 1.50 13.19 30.46", "Al 0.00 11.03 30.95", "Ir 1.50 8.90 31.17", "Al 0.00 6.83 31.63", "Ir 1.50 4.80 31.99", "Al 0.00 2.71 32.12", "Ir 1.50 0.58 32.16", "Al 0.00 17.64 32.22", "Ir 1.50 15.56 32.27", "Al 0.00 13.32 32.49", "Ir 1.50 11.24 33.01", "Al 0.00 9.07 33.22", "Ir 1.50 2.91 34.30", "Al 0.00 5.30 34.31", "Al 0.00 0.78 34.31", "Ir 1.50 17.79 34.34", "Al 0.00 15.66 34.35"]}, "notes_on_the_results": {"doubts": ["Few or none of the search's random starts led straight to this form, so a lower one may well exist.", "The grains are distorted even in their middles (an atom's neighbours lie up to 0.14 Å from their places), so the two boundaries interact. ", "Its other forms may differ from it only in their grains' thickness."]}, "run_times": ["search for the boundary's low forms, on the learned potential NEP89 (in LAMMPS) and the learned potential PET-MAD, 4 runs: 1,310 to 1,996 s each on 16 vCPUs (AMD EPYC).", "r²SCAN relaxation of the bulk, in our DFT code (2 atoms): 16 s on 16 vCPUs (AMD EPYC).", "r²SCAN relaxation of one form of the boundary, with single points of it and of the perfect crystal, in our DFT code, 3 runs (140 to 144 atoms): 465 to 697 s each on 32 vCPUs (AMD EPYC, Intel Xeon).", "r²SCAN single points of the bicrystal and the perfect crystal, in our DFT code, 3 runs (140 to 144 atoms): 149 to 170 s each on one H100.", "search for the weakest cut, on the learned potential PET-MAD (144 atoms): 115 s on 16 vCPUs (Intel Xeon).", "r²SCAN relaxation and single point of the cleaved cell, in our DFT code (144 atoms): 2,082 s on 32 vCPUs (AMD EPYC).", "PBEsol relaxation of the bulk, in our DFT code (2 atoms): 14 s on 16 vCPUs (AMD EPYC).", "PBEsol single points of the bicrystal and the perfect crystal, in our DFT code (144 atoms): 56 s on one H100.", "PBEsol single point of the cleaved cell, in our DFT code (144 atoms): 489 s on 32 vCPUs (AMD EPYC).", "RPBE relaxation of the bulk, in our DFT code (2 atoms): 12 s on 16 vCPUs (AMD EPYC).", "RPBE single points of the bicrystal and the perfect crystal, in our DFT code (144 atoms): 77 s on one H100.", "RPBE single point of the cleaved cell, in our DFT code (144 atoms): 357 s on 32 vCPUs (AMD EPYC).", "search for the perfect crystal's weakest flat cut, on the learned potential PET-MAD (60 atoms): 36 s on 8 vCPUs (AMD EPYC).", "r²SCAN relaxation and single point of the cleaved cell, in our DFT code (60 atoms): 34 s on one H100."]}